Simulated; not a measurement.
{"formula": "La2GaSi2", "space_group": "Immm", "property": "orbital make-up of the electronic states", "method": {"name": "r²SCAN, with Löwdin's projections of the states", "program": "our DFT code", "known_error": "In our tests on 61 crystals, our DFT code and VASP agreed within 0.05 eV on a centre and 1 point on a share nine times in ten, but another choice of orbitals often changes a share by 10 to 60% of itself, and typically moves a centre by 0.1 eV, or by 0.3 for an early metal's d and 0.7 for a metal's p."}, "notes": ["Our DFT code projects the states on free atoms' orbitals, made orthogonal by Löwdin's method, and our own script averages over energy, so counts and shares are approximate.", "A shell's centre is the mean energy of the middle 80% of its filled states, over all its element's atoms, and its marks are the means around their 10% and 90% points. Its count includes its share of the bonds, so a formally empty shell has one too.", "Energies are from the Fermi level, and states are counted down to −12 eV, or −17 for La 5d, Ga 4s, Ga 4p and Si 3p. A shell may have gaps between its marks, so its centre is a mean and needn't be a level. Weight in a distant band can pull a mark far out, and the centre too.", "Densities of states are of both spins, and are converged to about 5%, except beside narrow peaks and in dips. Those at the Fermi level are averaged over about 0.1 eV, so beside a steep edge they take in its tail.", "The rest of the states lies in shells that aren't named, such as most elements' outer s, or in no orbital, as between the atoms. Most metals' empty p shells aren't projected on, so their neighbours' counts and shares take in part of that weight.", "The d shell of La is wide enough to take in part of the neighbours' states, so its weight in the filled states and at the Fermi level can be too high.", "The f shell of La is empty in the free atom, so its count is mixed in from other states, and its weight in the filled states and at the Fermi level depends much on the projection."], "structure": {"cell": {"a": 4.292, "b": 5.921, "c": 9.335}, "sites": [["La", "4i", 0, 0, 0.2868], ["Ga", "2b", 0, 0.5, 0.5], ["Si", "4g", 0, 0.2975, 0]], "relaxed_in": "r²SCAN", "starting_structure": "a guess, made by putting other elements into a known structure and scaling its cell"}, "values": {"filled_shells": {"La 5d": {"electrons_per_atom": 2.2, "centre_eV": -1.91, "lower_mark_eV": -7.1, "upper_mark_eV": -0.2}, "La 4f": {"electrons_per_atom": 0.1, "centre_eV": -1.47, "lower_mark_eV": -4.9, "upper_mark_eV": -0.2}, "Ga 4s": {"electrons_per_atom": 1.2, "centre_eV": -5.89, "lower_mark_eV": -8.7, "upper_mark_eV": -1.6}, "Ga 4p": {"electrons_per_atom": 2.1, "centre_eV": -2.49, "lower_mark_eV": -7.6, "upper_mark_eV": -0.4}, "Si 3p": {"electrons_per_atom": 2.8, "centre_eV": -2.5, "lower_mark_eV": -7.0, "upper_mark_eV": -0.6}}, "states_at_the_fermi_level_per_eV_per_atom": 0.62, "mean_states_per_eV_per_atom_in_ranges_from_the_fermi_level": {"−1.5 to 0 eV": 0.74, "−0.3 to 0 eV": 0.82, "0 to 0.3 eV": 0.43, "0 to 1.5 eV": 0.47}, "shares_at_the_fermi_level_percent": {"La 5d": 56, "Si 3p": 20, "Ga 4p": 7, "La 4f": 5, "Ga 4s": 3, "the rest": 9}, "states_at_the_fermi_level_per_eV_per_atom_of_its_element": {"La 5d": 0.87, "La 4f": 0.074, "Ga 4s": 0.086, "Ga 4p": 0.23, "Si 3p": 0.31}}, "ground_state": {"method": "r²SCAN", "program": "our DFT code", "energy_above_hull_meV_per_atom": 134, "magnetic_order": "none"}, "notes_on_the_results": {"notes": ["Within 1.5 eV of the Fermi level the density of states, per eV and atom and averaged over about 0.1 eV, is highest (0.88) at −0.25 eV. It stays above half of that from −2.98 to +0.13 eV, which reaches beyond those 1.5 eV. Within 1.5 eV of the Fermi level it is lowest (0.27) at +0.45 eV.", "The remaining notes are on the crystal's structure and ground state.", "Another structure of this formula, one built by analogy with a form of La₂InSi₂, in space group Pbam, lies 49 meV per atom below the crystal."]}, "run_times": {"this_property": ["Our DFT code, r²SCAN single point with density of states (5 atoms, 9×9×9 k-mesh, 17×17×17 k-mesh for the density of states): 19 s on 16 vCPUs (AMD EPYC)."]}}